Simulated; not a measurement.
{"formula": "Ni5InSe", "space_group": "P4/mmm", "property": "Bader charges", "method": {"name": "r²SCAN, with Bader's analysis of the density", "program": "our DFT code", "known_error": "In our tests on over 100 crystals, our DFT code's and VASP's mean charges of an element differed by 0.01 e in the median, and by about 0.3 e at most, in perchlorates, where our DFT code's match a calculation with all the electrons."}, "notes": ["Sites are numbered by element in the order of the structure's list, and are given only where an element's atoms differ by 0.05 e or more.", "A Bader charge is not an oxidation state: in a salt it's usually smaller, and in an alloy it also counts how the atoms share the space.", "Our own script averages the atoms' charges, and gives any maximum of the density on a bond between two like atoms of a non-metal or metalloid to those atoms.", "Electrons between the atoms, as in an electride, count as an atom's unless the density has a maximum there."], "structure": {"cell": {"a": 3.719, "c": 6.561}, "sites": [["Ni", "1a", 0, 0, 0], ["Ni", "4i", 0, 0.5, 0.282], ["In", "1c", 0.5, 0.5, 0], ["Se", "1b", 0, 0, 0.5]], "relaxed_in": "r²SCAN", "starting_structure": "a guess, made by putting other elements into another crystal's structure, and relaxing or resizing it with learned potentials"}, "values": {"mean_charges_e": {"Ni": -0.01, "In": 0.54, "Se": -0.5}, "charges_of_unlike_sites_e": {"Ni1": -0.16, "Ni2": 0.03}, "mean_basin_volumes_Å3": {"Ni": 12.0, "In": 14.3, "Se": 16.2}}, "ground_state": {"method": "r²SCAN", "program": "our DFT code", "energy_above_hull_meV_per_atom": 118, "magnetic_order": "none"}, "run_times": {"this_property": ["Our DFT code, r²SCAN single point with Bader charges (7 atoms, 968 k-points): 14 s on 4 vCPUs (AMD EPYC)."]}}